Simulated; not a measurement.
{"series": "On bare monoclinic HfO₂(-111), M(CH₃)₃ converts the oxide: one Hf atom leaves with CH₃ ligands, and the rest of the reagent stays", "what_changes": "the central atom M", "about": "These values are gathered from the members' own records, and the series may have further members that aren't given here. A pair of members is compared in the methods that have both. The methods disagree on it if two put it in opposite orders, each by more than any stated margin, and it's otherwise too close to tell if one is within that margin. Signs are counted likewise. A percentage is null where the mean size is within the margin. Agreement between methods doesn't show that they're right.", "quantities": [{"quantity": "the energy of the conversion, in eV", "methods_and_checks": ["A model of a step in thermal atomic layer etching. Materials and reagents are varied systematically, so this pair needn't be a known or workable etch. Each value is the energy of its equation's right side less the left, so a large positive one is a very unfavourable step. What isn't in square brackets is a gas. Each gas is the one written molecule, though some would condense or form dimers, as those of Al and Ga do strongly. A conversion counts from the free reagent and the bare surface, so it includes the binding of all that stays. The merely adsorbed reagent may lie far lower, so a negative value doesn't show that the oxide is etched. Plane-wave PAW DFT, with no zero-point terms. Learned potentials proposed the structures, r²SCAN+rVV10 converged them, and any other method is a single point on those. RPBE has no dispersion term, so can put a state that dispersion binds, as it does a large adsorbed molecule, far too high. This sort of step hasn't been checked against measurements on surfaces. With two or more ligands on the atom, one search alone can miss a far lower form. "], "members": [{"member": "Al", "note": "[surface] + 2 Al(CH₃)₃ → [converted surface, 2 CH₃] + Hf(CH₃)₄. By a learned potential, the surface with 2 Al in place of its Hf atom, and 2 CH₃ adsorbed is metastable by about 0.4 eV.", "r²SCAN+rVV10": -0.45, "HSE06-D3(BJ)": -0.52, "rev-vdW-DF2": -0.05, "RPBE": 0.68, "ωB97M-V": -0.36}, {"member": "B", "note": "[surface] + 2 B(CH₃)₃ → [converted surface, 2 CH₃] + Hf(CH₃)₄. In the converted surface, 2 of the surface's own O have changed site. That state's energy includes this, on which the methods can differ much.", "r²SCAN+rVV10": 3.52, "HSE06-D3(BJ)": 3.43, "rev-vdW-DF2": 3.48, "RPBE": 3.49, "ωB97M-V": 3.65}, {"member": "Ga", "note": "[surface] + 2 Ga(CH₃)₃ → [converted surface, 2 CH₃] + Hf(CH₃)₄.", "r²SCAN+rVV10": 3.03, "HSE06-D3(BJ)": 3.07, "rev-vdW-DF2": 3.33, "RPBE": 3.99, "ωB97M-V": 3.2}, {"member": "In", "note": "[surface] + 2 In(CH₃)₃ → [converted surface, 2 CH₃] + Hf(CH₃)₄.", "r²SCAN+rVV10": 2.42, "HSE06-D3(BJ)": 2.61, "rev-vdW-DF2": 2.93, "RPBE": 3.75, "ωB97M-V": 2.73}], "agreement": {"margin": 0.03, "all methods but RPBE": {"on_each_member's_sign": {"agree": 4, "disagree": 0}, "on_each_pair's_order": {"agree": 6, "disagree": 0}}, "all methods": {"on_each_member's_sign": {"agree": 3, "disagree": 1}, "on_each_pair's_order": {"agree": 4, "disagree": 2}}, "HSE06-D3(BJ) against r²SCAN+rVV10": {"on_each_member's_sign": {"agree": 4, "disagree": 0}, "on_each_pair's_order": {"agree": 6, "disagree": 0}, "mean_difference": 0.0175, "mean_absolute_difference_as_percent_of_the_mean_size": 4.1, "mean_absolute_difference_in_changes_between_members_as_percent_of_their_mean_size": 7.6}, "rev-vdW-DF2 against r²SCAN+rVV10": {"on_each_member's_sign": {"agree": 4, "disagree": 0}, "on_each_pair's_order": {"agree": 6, "disagree": 0}, "mean_difference": 0.293, "mean_absolute_difference_as_percent_of_the_mean_size": 13.3, "mean_absolute_difference_in_changes_between_members_as_percent_of_their_mean_size": 14.0}, "ωB97M-V against r²SCAN+rVV10": {"on_each_member's_sign": {"agree": 4, "disagree": 0}, "on_each_pair's_order": {"agree": 6, "disagree": 0}, "mean_difference": 0.175, "mean_absolute_difference_as_percent_of_the_mean_size": 7.4, "mean_absolute_difference_in_changes_between_members_as_percent_of_their_mean_size": 5.6}, "RPBE against r²SCAN+rVV10": {"on_each_member's_sign": {"agree": 3, "disagree": 1}, "on_each_pair's_order": {"agree": 4, "disagree": 2}, "mean_difference": 0.848, "mean_absolute_difference_as_percent_of_the_mean_size": 36.6, "mean_absolute_difference_in_changes_between_members_as_percent_of_their_mean_size": 33.9}}}]}